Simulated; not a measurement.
{"subject": "Diffusion of B along the coincidence interface of Cu(111) with Ti-terminated TiN(111)", "series": ["Solutes and the host's own atoms diffusing along the coincidence interface of Cu(111) with Ti-terminated TiN(111), in which the moving element changes", "Diffusion of B along interfaces of Cu (fcc), in which the liner or cap changes"], "method": "Plane-wave PAW r²SCAN, at a cutoff of 510 eV, with no spin–orbit coupling, zero-point energy, tunnelling or entropy. The periodic cell has 147 sites and one defect, 8.8 Å from its images. Its size is fixed, as are the atoms at its second interface, 14.7 Å away through the Cu and 9.6 Å on the other side. The perfect crystal's cell has 108 sites, and meshes that are about as dense. A learned potential proposed the defect's forms and the hops between them, some of several atoms at once, from 4.5 Å into the Cu, where heights are negative, to 1.0 Å beyond the interface. The guest wasn't tried on the sites of the TiN or inside that, where it may lie lower. An optimiser of ours then relaxed on r²SCAN's forces the forms that might be lowest, and the forms and saddles of the lowest routes, aiming at 0.03 eV/Å, on 6 k-points and with a Gaussian smearing of 0.25 eV. Those runs had no spin. Hops in which atoms pass from site to site in a ring round the cell were left out. Each relaxed hop was traced from end to end, in steps that move no atom by more than about 1 Å, so a short one may have no points but its ends and its top. No frequencies were calculated. Each energy is a single point on 35 k-points, with a search for lower electronic states, extrapolated from a smearing of 0.15 eV. There the program solves a few k-points and interpolates to the rest, and the search's trials take a coarser mesh. The other methods are such single points on r²SCAN's deciding structures, on 35 k-points, scaled to their own volume of Cu: PBEsol (480 eV, lengths × 0.9964) and RPBE (480 eV, lengths × 1.0269). Lengths, charges and moments are r²SCAN's. A route is a chain of hops that carries B on without end, at least partly along the named direction, and its migration barrier is its highest point over that defect's lowest form. Each activation energy counts from the lowest state in its own cell, so where the interface binds the mover it can have a higher one than the crystal and still carry more. An activation energy adds the cost of forming that defect from the lowest state of B in the same cell, with the host's atoms taken from or given to the perfect crystal. B was made to travel only as an interstitial.", "known_errors": "In random cases without a gap, a second search, twice as hard and on another potential, changed the easiest direction's value by 0.03 eV on average (2% of the mean value), and by over 0.1 eV in 4 of 32, and the other direction's by 0.02 eV on average (1% of the mean value), and by over 0.1 eV in 3 of 32. In tests, mostly of metals' grain boundaries, a new search in a cell of about twice the area changed the easiest direction's value by 0.15 eV on average (8% of the mean value), and by over 0.1 eV in 7 of 12, and the other direction's by 0.13 eV on average (6% of the mean value), and by over 0.1 eV in 3 of 11. One ordered boundary or interface at 0 K isn't a real one, which is more disordered and has many routes.", "lab_check": "This sort missed its lab check, of activation energies along wires' interfaces. Differences between liners or caps were off by 0.39 eV, or 128% of their measured size. Real liners and caps are often amorphous, and ours are crystals.", "clean_interface": {"method": "r²SCAN", "surface_cells_of_wire_and_partner": [4, 3], "angle_between_their_shortest_lattice_vectors_deg": 30.0, "wire_strain_percent": 0, "partner_principal_strains_percent": [-2.4, -2.4], "wire_thickness_A": 14.7, "partner_thickness_A": 9.6, "wire_atoms_in_a_full_layer": 12, "wire_atoms_added_at_the_interface": 0, "wires_outer_layers": [{"atoms": 12, "spacing_from_the_partners_first_layer_A": 2.27}], "pairs_across_the_interface": {"Cu-N": {"shortest_A": 3.52}, "Cu-Ti": {"shortest_A": 2.5, "within_3.5_A": {"pairs_per_nm2": 54.2, "mean_A": 2.87}}}, "work_of_separation_J_m2": 3.65, "work_of_parting_one_layer_within_the_wire_J_m2": 3.0, "found_by": "learned potentials' searches over translations and the number of the wire's atoms, with the lowest forms relaxed in r²SCAN. The orientation and termination were chosen, and the interface was kept sharp."}, "doubts": ["Some of these results are doubtful; see the notes after them."], "in_the_perfect_crystal": [{"defect": "B on a site", "searched": {"PET-MAD": {"starts": 5, "forms": 2}, "r²SCAN": {"forms": 2}}, "forms": [{"form": "A", "B": {"neighbours_A": {"Cu": [2.41, 2.41, 2.43, 2.44, 2.44, 2.46, 2.47, 2.49, 2.49, 2.5, 2.52, 2.53]}, "next_atom_beyond_those_A": 3.53, "Voronoi_volume_A3": 10.6, "from_the_nearest_Cu_site_A": 0.07, "Bader_charge_e": -0.37}, "over_the_lowest_form_eV": {"r²SCAN": 0.0}}], "lowest_form_over_the_lowest_state_of_B_here_eV": {"r²SCAN": 0.14, "PBEsol": 0.09, "RPBE": 0.42}}, {"defect": "B as an interstitial", "searched": {"PET-MAD": {"starts": 19, "forms": 1, "paths": 3}, "r²SCAN": {"forms": 1, "paths": 1}}, "forms": [{"form": "A", "B": {"neighbours_A": {"Cu": [1.94, 1.94, 1.94, 1.94, 1.94, 1.94]}, "next_atom_beyond_those_A": 3.11, "Voronoi_volume_A3": 7.3, "Bader_charge_e": -0.24}, "over_the_lowest_form_eV": {"r²SCAN": 0.0}}], "lowest_form_over_the_lowest_state_of_B_here_eV": {"r²SCAN": 0.0, "PBEsol": 0.0, "RPBE": 0.0}, "main_hops": [{"hop": 1, "between_forms": ["A", "A"], "atoms_that_move_A": [["B", 2.53]], "B_at_the_top": {"neighbours_A": {"Cu": [1.82, 1.82, 2.11, 2.11, 2.12, 2.12]}, "next_atom_beyond_those_A": 2.83, "Voronoi_volume_A3": 8.0, "Bader_charge_e": -0.16}, "top_over_its_two_ends_eV": {"r²SCAN": [0.96, 0.96]}, "top_over_the_lowest_form_eV": {"r²SCAN": 0.96}}], "lowest_route_in_any_direction": {"hops_in_a_repeat": 1, "repeat_A": 2.53, "highest_hop": 1, "migration_barrier_eV": {"r²SCAN": 0.96, "PBEsol": 0.98, "RPBE": 0.88}}}], "at_the_interface": [{"defect": "B on a site", "searched": {"PET-MAD": {"starts": 20, "forms": 5}, "r²SCAN": {"forms": 1}}, "forms": [{"form": "A", "B": {"height_A": -0.6, "neighbours_A": {"Cu": [2.14, 2.14, 2.14], "Ti": [2.37, 2.37, 2.38]}, "next_atom_beyond_those_A": 2.74, "Voronoi_volume_A3": 10.6, "from_the_nearest_Cu_site_A": 0.47, "Bader_charge_e": -0.85}, "over_the_lowest_form_eV": {"r²SCAN": 0.0}}], "lowest_form_over_the_lowest_state_of_B_here_eV": {"r²SCAN": 0.32, "PBEsol": 0.29, "RPBE": 0.48}}, {"defect": "B as an interstitial", "searched": {"PET-MAD": {"starts": 61, "forms": 9, "paths": 69}, "r²SCAN": {"forms": 4, "paths": 5, "further_tops_looked_at": 2}}, "forms": [{"form": "A", "B": {"height_A": -0.47, "neighbours_A": {"Cu": [2.0, 2.0, 2.0, 2.4], "Ti": [2.32, 2.32, 2.32]}, "next_atom_beyond_those_A": 2.83, "Voronoi_volume_A3": 9.3, "Bader_charge_e": -0.83}, "over_the_lowest_form_eV": {"r²SCAN": 0.0}}, {"form": "B", "B": {"height_A": -0.31, "neighbours_A": {"Cu": [1.96, 1.96, 1.96], "Ti": [2.22, 2.22, 2.22]}, "next_atom_beyond_those_A": 2.96, "Voronoi_volume_A3": 9.1, "Bader_charge_e": -0.9}, "over_the_lowest_form_eV": {"r²SCAN": 0.06}}, {"form": "C", "B": {"height_A": -0.59, "neighbours_A": {"Cu": [1.99, 2.05, 2.06, 2.26, 2.39], "Ti": [2.31, 2.37, 2.59]}, "next_atom_beyond_those_A": 2.86, "Voronoi_volume_A3": 9.4, "Bader_charge_e": -0.75}, "atoms_between_sites": ["B", "Cu", "Cu", "Cu"], "host_atoms_well_off_their_sites": 3, "over_the_lowest_form_eV": {"r²SCAN": 0.47}}], "lowest_form_over_the_lowest_state_of_B_here_eV": {"r²SCAN": 0.0, "PBEsol": 0.0, "RPBE": 0.0}, "main_hops": [{"hop": 1, "between_forms": ["B", "C"], "atoms_that_move_A": [["B", 1.39], ["Cu", 1.11], ["Cu", 1.06], ["Cu", 0.85]], "B_at_the_top": {"height_A": -0.51, "neighbours_A": {"Cu": [1.92, 1.95, 2.12, 2.2], "Ti": [2.21, 2.28]}, "next_atom_beyond_those_A": 2.54, "Voronoi_volume_A3": 9.1, "Bader_charge_e": -0.77}, "top_over_its_two_ends_eV": {"r²SCAN": [0.46, 0.05]}, "top_over_the_lowest_form_eV": {"r²SCAN": 0.52}}, {"hop": 2, "between_forms": ["A", "C"], "atoms_that_move_A": [["B", 1.93], ["Cu", 1.67], ["Cu", 0.84]], "B_at_the_top": {"height_A": -0.36, "neighbours_A": {"Cu": [1.91, 1.91, 2.09, 2.46], "Ti": [2.23, 2.24, 2.29]}, "next_atom_beyond_those_A": 2.75, "Voronoi_volume_A3": 9.0, "Bader_charge_e": -0.86}, "top_over_its_two_ends_eV": {"r²SCAN": [0.82, 0.35]}, "top_over_the_lowest_form_eV": {"r²SCAN": 0.82}}], "lowest_route_along_[-101]": {"hops_in_a_repeat": 4, "repeat_A": {"[-101]": 2.53, "[1-21]": 4.38}, "highest_hop": 2, "migration_barrier_eV": {"r²SCAN": 0.82, "PBEsol": 0.75, "RPBE": 0.63}}, "lowest_route_along_[1-21]": {"hops_in_a_repeat": 4, "repeat_A": {"[-101]": 2.53, "[1-21]": 4.38}, "highest_hop": 2, "migration_barrier_eV": {"r²SCAN": 0.82, "PBEsol": 0.75, "RPBE": 0.63}}}], "result": {"in the perfect crystal": {"carried_in_r²SCAN_by": "B as an interstitial", "activation_energy_eV": {"r²SCAN": 0.96, "PBEsol": 0.98, "RPBE": 0.88}}, "along [-101]": {"carried_in_r²SCAN_by": "B as an interstitial", "activation_energy_eV": {"r²SCAN": 0.82, "PBEsol": 0.75, "RPBE": 0.63}}, "along [1-21]": {"carried_in_r²SCAN_by": "B as an interstitial", "activation_energy_eV": {"r²SCAN": 0.82, "PBEsol": 0.75, "RPBE": 0.63}}, "segregation_energy_eV_negative_if_bound": {"r²SCAN": -1.38, "PBEsol": -1.29, "RPBE": -1.25}, "easiest_top_over_the_lowest_state_in_the_perfect_crystal_eV": {"r²SCAN": -0.56, "PBEsol": -0.54, "RPBE": -0.62}, "easiest_direction_less_the_perfect_crystal_eV": {"r²SCAN": -0.14, "PBEsol": -0.23, "RPBE": -0.25}, "agreement": "The methods agree on the sign. In r²SCAN, PBEsol and RPBE the activation energy is lower along the interface. They span 0.11 eV, or 44% of the largest.", "with_the_segregation_energy_counted": {"about": "That difference plus the segregation energy is the change in the activation energy of the flux of B, while it's dilute and in equilibrium with the perfect crystal. A strongly bound one soon fills its sites, and then gains less.", "easiest_direction_less_the_perfect_crystal_eV": {"r²SCAN": -1.51, "PBEsol": -1.52, "RPBE": -1.5}, "agreement": "The methods agree on the sign. In r²SCAN, PBEsol and RPBE that flux has a lower activation energy along the interface. They span 0.02 eV, or 1% of the largest."}, "log10_rates": {"about": "The common logarithm of (kT/h) exp(−E/kT), per second, with that activation energy as E. The prefactor is assumed, and entropies and correlation are left out, so it may be off by a few powers of ten.", "at_100_C": {"easiest direction": {"r²SCAN": 1.8, "PBEsol": 2.8, "RPBE": 4.4, "spread": 2.6}, "perfect crystal": {"r²SCAN": -0.1, "PBEsol": -0.3, "RPBE": 1.0, "spread": 1.3}}, "at_400_C": {"easiest direction": {"r²SCAN": 7.0, "PBEsol": 7.5, "RPBE": 8.4, "spread": 1.4}, "perfect crystal": {"r²SCAN": 6.0, "PBEsol": 5.8, "RPBE": 6.6, "spread": 0.8}}}}, "structures": {"of": "B as an interstitial, at the interface, relaxed in r²SCAN", "cell_A": [[7.5849, 4.3791, 0.0], [-7.5849, 4.3791, 0.0], [0.0, 0.0, 24.2582]], "interface_at_z_A": 12.13, "symbols": "Cu Cu Cu Cu N N N Ti Ti Ti Cu Cu Cu Cu N N N Ti Ti Ti Cu Cu Cu Cu N N N Ti Ti Ti Cu Cu Cu Cu Cu Cu Cu Cu Cu Cu Cu Cu Cu Cu Cu Cu Cu Cu Cu Cu Cu Cu Cu Cu Ti Ti Ti N N N Ti Ti Ti N N N Ti Ti Ti Cu Cu Cu Cu Cu Cu Cu Cu Cu Cu Cu Cu Cu Cu Cu Cu Cu Cu Cu Cu Cu Cu Cu Cu Ti Ti Ti N N N Ti Ti Ti N N N Ti Ti Ti Cu Cu Cu Cu Cu Cu Cu Cu Cu Cu Cu Cu Cu Cu Cu Cu Cu Cu Cu Cu Cu Cu Cu Cu Ti Ti Ti N N N Ti Ti Ti N N N Ti Ti Ti B", "lowest_form_A": [[0.97, 2.94, 22.84], [2.03, 0.63, 22.84], [4.56, 0.86, 22.84], [-1.7, 2.94, 22.77], [-1.7, 2.94, 19.38], [0.83, 1.48, 19.42], [3.36, 0.02, 19.42], [2.54, 1.51, 20.56], [-2.52, 4.37, 20.56], [-0.04, 2.94, 20.56], [-1.56, 7.32, 22.84], [-0.5, 5.01, 22.84], [2.03, 5.24, 22.84], [-4.22, 7.32, 22.77], [-4.22, 7.32, 19.38], [-1.7, 5.86, 19.42], [0.83, 4.4, 19.42], [0.01, 5.89, 20.56], [-5.05, 8.75, 20.56], [-2.57, 7.32, 20.56], [3.5, 7.32, 22.84], [4.56, 5.01, 22.84], [7.08, 5.24, 22.84], [0.83, 7.32, 22.77], [0.83, 7.32, 19.38], [3.36, 5.86, 19.42], [5.89, 4.4, 19.42], [5.06, 5.89, 20.56], [0.01, 8.75, 20.56], [2.49, 7.32, 20.56], [2.12, 2.19, 0.65], [3.36, 0.02, 0.66], [0.8, 0.01, 0.66], [-0.42, 2.24, 0.66], [3.36, 1.48, 2.72], [2.09, 3.66, 2.72], [-0.43, 3.67, 2.72], [0.84, 1.48, 2.72], [-0.42, 0.75, 4.8], [-1.68, 2.93, 4.78], [0.83, 2.93, 4.8], [2.1, 0.75, 4.8], [0.85, 0.04, 6.9], [-0.41, 2.19, 6.9], [2.08, 2.21, 6.9], [3.37, 0.01, 6.83], [-0.39, 3.66, 8.88], [0.84, 1.48, 9.26], [3.34, 1.45, 8.88], [2.15, 3.72, 8.9], [1.05, 3.36, 11.02], [2.37, 0.36, 11.02], [-0.9, 0.71, 11.02], [-1.46, 3.01, 11.04], [2.5, 1.52, 13.28], [-2.53, 4.37, 13.25], [-0.03, 2.9, 13.28], [-0.85, 1.46, 14.44], [1.69, 0.02, 14.44], [1.66, 2.94, 14.44], [3.37, 0.02, 15.64], [-1.7, 2.94, 15.65], [0.84, 1.48, 15.66], [-0.01, 0.02, 16.92], [-0.01, 2.94, 16.92], [2.52, 1.48, 16.92], [1.67, 2.94, 18.19], [-0.85, 1.47, 18.19], [1.68, 0.02, 18.19], [-0.41, 6.57, 0.65], [0.83, 4.4, 0.66], [-1.72, 4.39, 0.65], [-2.95, 6.62, 0.65], [0.84, 5.86, 2.72], [-0.43, 8.05, 2.72], [-2.97, 8.05, 2.72], [-1.69, 5.86, 2.7], [-2.95, 5.12, 4.76], [-4.24, 7.31, 4.78], [-1.7, 7.32, 4.76], [-0.42, 5.13, 4.76], [-1.68, 4.39, 6.81], [-2.97, 6.58, 6.81], [-0.42, 6.6, 6.81], [0.84, 4.4, 6.83], [-2.96, 8.01, 8.88], [-1.69, 5.86, 8.81], [0.82, 5.88, 8.87], [-0.44, 8.08, 8.88], [-1.72, 7.24, 10.91], [-0.47, 5.19, 10.9], [-2.87, 5.13, 10.9], [-4.27, 7.08, 11.04], [0.01, 5.88, 13.25], [-5.04, 8.76, 13.25], [-2.56, 7.32, 13.26], [-3.37, 5.85, 14.41], [-0.85, 4.41, 14.41], [-0.86, 7.31, 14.41], [0.83, 4.4, 15.64], [-4.22, 7.32, 15.65], [-1.69, 5.86, 15.63], [-2.54, 4.4, 16.91], [-2.54, 7.32, 16.91], [-0.01, 5.86, 16.91], [-0.86, 7.32, 18.18], [-3.38, 5.85, 18.18], [-0.85, 4.4, 18.18], [4.65, 6.56, 0.65], [5.89, 4.4, 0.66], [3.33, 4.39, 0.65], [2.11, 6.62, 0.65], [5.9, 5.85, 2.72], [4.63, 8.04, 2.72], [2.1, 8.06, 2.72], [3.36, 5.86, 2.7], [2.1, 5.13, 4.77], [0.84, 7.33, 4.78], [3.37, 7.32, 4.77], [4.63, 5.12, 4.77], [3.37, 4.4, 6.82], [2.1, 6.59, 6.82], [4.63, 6.59, 6.82], [5.89, 4.4, 6.83], [2.12, 7.98, 8.9], [3.37, 5.86, 8.89], [5.83, 5.87, 8.9], [4.67, 8.05, 8.87], [3.79, 7.18, 11.02], [4.3, 4.82, 11.02], [2.01, 5.56, 11.02], [0.66, 7.48, 11.04], [5.05, 5.88, 13.25], [0.04, 8.78, 13.28], [2.5, 7.31, 13.25], [1.68, 5.85, 14.42], [4.21, 4.4, 14.42], [4.2, 7.32, 14.42], [5.89, 4.39, 15.64], [0.83, 7.31, 15.65], [3.36, 5.86, 15.64], [2.52, 4.4, 16.91], [2.52, 7.32, 16.91], [5.05, 5.86, 16.91], [4.2, 7.32, 18.18], [1.68, 5.85, 18.18], [4.21, 4.4, 18.18], [0.84, 1.47, 11.66]], "top_of_the_easiest_route_A": [[0.97, 2.94, 22.84], [2.03, 0.63, 22.84], [4.56, 0.86, 22.84], [-1.7, 2.94, 22.77], [-1.7, 2.94, 19.38], [0.83, 1.48, 19.42], [3.36, 0.02, 19.42], [2.54, 1.51, 20.56], [-2.52, 4.37, 20.56], [-0.04, 2.94, 20.56], [-1.56, 7.32, 22.84], [-0.5, 5.01, 22.84], [2.03, 5.24, 22.84], [-4.22, 7.32, 22.77], [-4.22, 7.32, 19.38], [-1.7, 5.86, 19.42], [0.83, 4.4, 19.42], [0.01, 5.89, 20.56], [-5.05, 8.75, 20.56], [-2.57, 7.32, 20.56], [3.5, 7.32, 22.84], [4.56, 5.01, 22.84], [7.08, 5.24, 22.84], [0.83, 7.32, 22.77], [0.83, 7.32, 19.38], [3.36, 5.86, 19.42], [5.89, 4.4, 19.42], [5.06, 5.89, 20.56], [0.01, 8.75, 20.56], [2.49, 7.32, 20.56], [2.2, 2.22, 0.64], [3.44, 0.05, 0.65], [0.88, 0.04, 0.64], [-0.35, 2.27, 0.64], [3.51, 1.54, 2.69], [2.23, 3.72, 2.7], [-0.3, 3.73, 2.71], [0.97, 1.54, 2.69], [-0.22, 0.83, 4.74], [-1.5, 3.03, 4.76], [1.03, 3.02, 4.75], [2.3, 0.83, 4.74], [1.1, 0.13, 6.8], [-0.17, 2.32, 6.79], [2.38, 2.33, 6.78], [3.62, 0.11, 6.81], [-0.12, 3.73, 8.88], [1.17, 1.64, 8.81], [3.79, 1.67, 8.71], [2.44, 3.8, 8.9], [1.3, 3.11, 11.02], [2.72, 1.12, 10.65], [-0.02, 1.05, 10.95], [-1.48, 3.07, 11.06], [2.47, 1.46, 13.25], [-2.56, 4.36, 13.27], [-0.04, 2.92, 13.26], [-0.88, 1.46, 14.41], [1.65, 0.01, 14.52], [1.64, 2.92, 14.44], [3.35, 0.01, 15.66], [-1.72, 2.92, 15.65], [0.8, 1.48, 15.66], [-0.03, 0.01, 16.92], [-0.03, 2.93, 16.92], [2.5, 1.47, 16.92], [1.67, 2.94, 18.19], [-0.86, 1.47, 18.19], [1.67, 0.02, 18.19], [-0.33, 6.6, 0.64], [0.9, 4.43, 0.65], [-1.65, 4.42, 0.65], [-2.88, 6.65, 0.64], [0.98, 5.91, 2.7], [-0.29, 8.1, 2.69], [-2.82, 8.11, 2.7], [-1.56, 5.91, 2.7], [-2.76, 5.21, 4.75], [-4.01, 7.41, 4.74], [-1.47, 7.41, 4.73], [-0.23, 5.21, 4.77], [-1.43, 4.51, 6.85], [-2.64, 6.72, 6.74], [-0.15, 6.7, 6.81], [1.1, 4.49, 6.82], [-2.62, 8.18, 8.86], [-1.31, 6.02, 8.9], [1.15, 5.93, 8.85], [-0.11, 8.21, 8.88], [-1.32, 7.6, 11.03], [-0.08, 5.04, 10.92], [-2.49, 5.48, 11.0], [-3.84, 7.61, 11.06], [-0.05, 5.87, 13.26], [-5.11, 8.73, 13.27], [-2.57, 7.28, 13.28], [-3.41, 5.83, 14.42], [-0.88, 4.39, 14.42], [-0.89, 7.29, 14.45], [0.81, 4.39, 15.64], [-4.25, 7.3, 15.64], [-1.72, 5.84, 15.65], [-2.55, 4.39, 16.92], [-2.56, 7.31, 16.92], [-0.03, 5.85, 16.92], [-0.87, 7.32, 18.19], [-3.38, 5.85, 18.19], [-0.86, 4.4, 18.18], [4.72, 6.6, 0.64], [5.96, 4.43, 0.65], [3.4, 4.42, 0.65], [2.18, 6.64, 0.64], [6.03, 5.92, 2.7], [4.76, 8.1, 2.71], [2.24, 8.1, 2.7], [3.5, 5.91, 2.7], [2.3, 5.21, 4.76], [1.04, 7.4, 4.75], [3.56, 7.39, 4.76], [4.83, 5.21, 4.76], [3.63, 4.51, 6.82], [2.36, 6.69, 6.82], [4.89, 6.71, 6.83], [6.17, 4.52, 6.81], [2.38, 8.16, 8.88], [3.68, 6.03, 8.87], [6.21, 6.01, 8.87], [4.93, 8.23, 8.94], [3.65, 7.62, 11.05], [4.98, 5.28, 10.86], [2.51, 5.4, 10.98], [0.99, 7.2, 10.93], [5.01, 5.88, 13.25], [-0.02, 8.73, 13.31], [2.46, 7.32, 13.31], [1.64, 5.83, 14.42], [4.18, 4.39, 14.41], [4.17, 7.3, 14.44], [5.87, 4.39, 15.64], [0.8, 7.29, 15.68], [3.34, 5.84, 15.64], [2.5, 4.39, 16.92], [2.5, 7.31, 16.92], [5.03, 5.85, 16.92], [4.19, 7.31, 18.19], [1.67, 5.85, 18.19], [4.2, 4.4, 18.18], [1.61, 0.03, 11.77]]}, "notes_on_the_results": {"doubts": ["For B as an interstitial, at the interface: at its highest point in either direction the two sides have sheared by 0.4 Å, which one defect couldn't do to a wide interface, so that barrier may depend on the cell's width."]}, "run_times": ["search for forms and paths on the learned potential PET-MAD, 13 runs (108 to 148 atoms): 2 to 397 s each on 8 vCPUs (AMD EPYC, Intel Xeon).", "search for forms and paths on the learned potential PET-MAD (148 atoms): 1,026 s on 16 vCPUs (AMD EPYC).", "force constants on the learned potential PET-MAD, from which DFT's optimiser starts, 6 runs (147 to 148 atoms): 44 to 118 s each on 8 vCPUs (AMD EPYC, Intel Xeon).", "r²SCAN relaxations of forms, paths and saddles in the DFT code, 8 runs (147 to 148 atoms): 12 to 86 s each on one H100.", "r²SCAN single point, with a search for lower electronic states, in the DFT code, 10 runs (108 to 148 atoms): 36 to 59 s each on one H100.", "PBEsol stresses of the perfect crystal, for its lattice, in the DFT code (1 atoms): 4 s on 16 vCPUs (AMD EPYC).", "PBEsol single point, with a search for lower electronic states, in the DFT code, 7 runs (108 to 148 atoms): 25 to 37 s each on one H100.", "RPBE stresses of the perfect crystal, for its lattice, in the DFT code (1 atoms): 5 s on 16 vCPUs (AMD EPYC).", "RPBE single point, with a search for lower electronic states, in the DFT code, 7 runs (108 to 148 atoms): 26 to 34 s each on one H100.", "r²SCAN single point, with a search for lower electronic states, in the DFT code (147 atoms): 46 s on one H200.", "PBEsol single point, with a search for lower electronic states, in the DFT code (147 atoms): 26 s on one H200.", "RPBE single point, with a search for lower electronic states, in the DFT code (147 atoms): 28 s on one H200.", "r²SCAN relaxations of forms, paths and saddles in the DFT code, 3 runs (108 to 109 atoms): 362 to 782 s each on 8 vCPUs (AMD EPYC 9755, Intel Xeon)."]}